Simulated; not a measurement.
{"material": "P6₃mc BeO(10-10) on Cmcm SnSe(010)", "family": "junctions of semiconductors and insulators", "design": {"substrate": "SnSe Cmcm", "film": "BeO", "fit": 1}, "method": "One abrupt interface between two stoichiometric slabs in vacuum, at 0 K, with the film strained to the substrate. Indices are on the axes of each space group's standard setting. Each crystal was relaxed beforehand in r²SCAN+rVV10 in VASP. The learned potential PET-MAD ranked its faces and endings, and with D3 chose the arrangement, and but for magnetic metals and some other magnets set the film's thinning and inner displacements and each slab's far face, which DFT holds as they are. r²SCAN+rVV10 in our DFT code (PAW, 480 eV, dipole correction) relaxed up to 6 Å on each side of the interface, and the same atoms of each slab alone, for up to three pairs of endings. The values are those of the pair with the highest work of separation less the cost of its two cuts, which is the potential's less what the bare slabs gain in DFT. Band edges are those of the unstrained bulk crystals in HSE06, plus any spin–orbit shift from r²SCAN in VASP, lined up by the atoms' potentials in each slab's middle, and followed to the interface along any field there.", "check_against_measurements": {"summary": "The valence offsets were compared with published measurements on 103 pairs, whatever face was measured, and the conduction offsets on 40, many of them derived from measured gaps. They were 0.91 and 0.93 eV off (root mean square). Half of the valence offsets were within 0.38 eV, but 19 missed by over 1 eV, and the worst by 3.9 eV. Sorted afterwards, those with a face that is said to be made neutral by a partly filled plane, or with a warning of a field, did no better than predicting no change, and those with a gap of over 6 eV were about 1.2 eV off. The work and the dipole are unchecked. About a fifth of the library was added after this comparison: most of its magnets, ordered alloys and semimetals, every crystal of over 24 atoms, and those with Pr, Nd or a noble gas.", "properties": {"valence offset": {"bar": "missed, with a mean error in a change of 0.92 eV, against a bar of 0.35 and 1.76 for predicting no change", "least_change_taken_as_resolved": "0.95 eV"}, "conduction offset": {"bar": "missed, with a mean error in a change of 0.70 eV, against a bar of 0.35 and 1.42 for predicting no change", "least_change_taken_as_resolved": "0.95 eV"}}}, "known_limit": "Our DFT code often warns that a k-mesh, which is shifted off Γ, lacks the crystal's symmetry. For 107 bulk crystals with that warning, the HSE06 gaps were within 0.1 eV of VASP's. Its effect on the slabs is untested.", "warnings": ["Nothing tests how far the two crystals would react in time, or whether this interface could be grown. Other faces, endings or oxygen contents can give very different values."], "substrate": {"formula": "SnSe", "space_group": "Cmcm", "lattice_lengths_A": [4.255, 11.738, 4.228], "face": "(010)", "cells_in_the_ending": 1, "outer_planes_before_relaxing": "SnSe, SnSe at 2.8 Å", "on_the_relaxed_bare_face": "each element's outermost atom lies at a depth of 0.0 Å for Sn and 0.3 Å for Se", "hse06_gap_eV": 0.49, "r2scan_rvv10_gap_without_spin_orbit_coupling_eV": 0.32, "spin_orbit_coupling_included": true, "bare_ionisation_energy_eV": 4.43, "bare_electron_affinity_eV": 3.94}, "film": {"formula": "BeO", "space_group": "P6_3mc", "lattice_lengths_A": [2.689, 2.689, 4.366], "face": "(10-10)", "cells_in_the_ending": 1, "outer_planes_before_relaxing": "BeO, BeO at 0.8 Å, BeO at 2.3 Å", "on_the_relaxed_bare_face": "each element's outermost atom lies at a depth of 0.0 Å for O and 0.2 Å for Be", "note": "The lattice lengths are the unstrained crystal's, and the bare levels the strained film's.", "hse06_gap_eV": 9.59, "r2scan_rvv10_gap_without_spin_orbit_coupling_eV": 8.51, "spin_orbit_coupling_included": false, "bare_ionisation_energy_eV": 8.48, "bare_electron_affinity_eV": -1.12}, "fit": "3 cells of BeO(10-10) on 2 of SnSe(010), with [0001] along [100], in 36.0 Å² and 116 atoms; the film is strained by +4.8% and −2.5% in the plane and −0.8% along its normal", "values": {"valence_offset_eV": -4.2, "conduction_offset_eV": 4.9, "work_of_separation_J_per_m2": 0.45, "shortest_distance_across_A": 2.82, "interface_dipole_eV": -0.16, "alignment": "straddling (type I), with the lower conduction edge in SnSe and the higher valence edge in SnSe"}, "standard_errors": {}, "definitions": {"valence_offset_eV": "The film's valence edge less the substrate's.", "conduction_offset_eV": "The film's conduction edge less the substrate's.", "work_of_separation_J_per_m2": "The energy to part the interface into two relaxed slabs, with the film still strained.", "shortest_distance_across_A": "The shortest distance between an atom of the substrate and one of the film.", "interface_dipole_eV": "How far joining raises the film's levels against the substrate's, from where a common vacuum level puts them."}, "search": ["the learned potential PET-MAD, with D3's dispersion, relaxed 32 placings, and has a work of separation of 0.58 J/m² for this one", "SnSe ends, before relaxing and in one cell of its face, in SnSe, SnSe at 2.8 Å", "BeO ends, before relaxing and in one cell of its face, in BeO, BeO at 0.8 Å, BeO at 2.3 Å"], "other_endings": [], "bonding": "shortest distance across 2.82 Å (O–Sn, the film's atom first); contacts within 1.17 times their covalent radii and 0.7 Å of both atoms' shortest: none", "structure": {"cell_A": [[0.0, 4.255, 0.0], [-8.457, 0.0, 0.0], [0.0, 0.0, 51.2]], "symbols": "Sn Se Se Sn Sn Se Se Sn Sn Se Se Sn Sn Se Se Sn Sn Se Se Sn Sn Se Se Sn Sn Se Se Sn Sn Se Se Sn Be O Be O Be O Be O Be O Be O Be O Be O Be O Be O Be O Be O Be O Be O Be O Be O Be O Be O Be O Be O Be O Be O Be O Be O Be O Be O Be O Be O Be O Be O Be O Be O Be O Be O Be O Be O Be O Be O Be O Be O Be O Be O", "substrate_atoms": 32, "positions_from_the_learned_potential_A": [[-3.31, 4.09, 6.74], [-1.04, 2.06, 6.98], [-3.16, 4.18, 9.44], [-1.21, 1.94, 9.69], [-3.17, 2.13, 12.68], [-1.06, 0.0, 12.92], [-3.17, 2.13, 15.38], [-1.06, 0.0, 15.63], [-3.17, 0.0, 18.54], [-1.06, 2.13, 18.79], [-3.17, 0.0, 21.25], [-1.06, 2.13, 21.5], [-2.97, 2.6, 24.53], [-0.87, 0.24, 24.58], [-2.99, 2.39, 27.29], [-0.87, 0.36, 27.36], [-7.54, 4.09, 6.74], [-5.26, 2.06, 6.98], [-7.38, 4.18, 9.44], [-5.44, 1.94, 9.69], [-7.4, 2.13, 12.68], [-5.29, 0.0, 12.92], [-7.4, 2.13, 15.38], [-5.29, 0.0, 15.63], [-7.4, 0.0, 18.54], [-5.29, 2.13, 18.79], [-7.4, 0.0, 21.25], [-5.29, 2.13, 21.5], [-7.2, 2.61, 24.56], [-5.1, 0.24, 24.62], [-7.21, 2.4, 27.36], [-5.1, 0.36, 27.37], [-2.64, 4.17, 44.26], [-2.64, 2.68, 44.46], [-1.23, 2.18, 43.86], [-1.23, 0.54, 43.81], [-1.23, 0.02, 42.18], [-1.23, 2.66, 42.19], [-2.64, 2.17, 41.47], [-2.64, 0.54, 41.49], [-2.64, 0.03, 39.92], [-2.64, 2.66, 39.9], [-1.23, 2.16, 39.15], [-1.23, 0.53, 39.17], [-1.23, 0.03, 37.61], [-1.23, 2.66, 37.59], [-2.64, 2.16, 36.84], [-2.64, 0.53, 36.86], [-2.64, 0.03, 35.3], [-2.64, 2.66, 35.28], [-1.23, 2.16, 34.53], [-1.23, 0.53, 34.55], [-1.23, 0.04, 33.0], [-1.23, 2.66, 32.96], [-8.27, 2.15, 32.27], [-8.28, 0.54, 32.25], [-2.65, 0.05, 30.63], [-2.64, 2.68, 30.66], [-1.24, 2.06, 30.23], [-1.23, 0.57, 29.98], [-5.46, 4.17, 44.26], [-5.46, 2.68, 44.46], [-4.05, 2.18, 43.86], [-4.05, 0.54, 43.81], [-4.05, 0.02, 42.18], [-4.05, 2.66, 42.19], [-5.46, 2.17, 41.47], [-5.46, 0.54, 41.49], [-5.46, 0.03, 39.92], [-5.46, 2.66, 39.9], [-4.05, 2.16, 39.15], [-4.05, 0.53, 39.17], [-4.05, 0.03, 37.61], [-4.05, 2.66, 37.59], [-5.46, 2.16, 36.84], [-5.46, 0.53, 36.86], [-5.46, 0.03, 35.3], [-5.46, 2.66, 35.28], [-4.05, 2.16, 34.53], [-4.05, 0.53, 34.55], [-4.06, 0.04, 33.0], [-4.06, 2.66, 32.96], [-2.65, 2.15, 32.29], [-2.64, 0.54, 32.25], [-5.47, 0.05, 30.65], [-5.46, 2.67, 30.62], [-4.05, 2.07, 30.17], [-4.06, 0.56, 29.99], [-8.28, 4.17, 44.26], [-8.28, 2.68, 44.46], [-6.87, 2.18, 43.86], [-6.87, 0.54, 43.81], [-6.87, 0.02, 42.18], [-6.87, 2.66, 42.19], [-8.28, 2.17, 41.47], [-8.28, 0.54, 41.49], [-8.28, 0.03, 39.92], [-8.28, 2.66, 39.9], [-6.87, 2.16, 39.15], [-6.87, 0.53, 39.17], [-6.87, 0.03, 37.61], [-6.87, 2.66, 37.59], [-8.28, 2.16, 36.84], [-8.28, 0.53, 36.86], [-8.28, 0.03, 35.3], [-8.28, 2.66, 35.28], [-6.87, 2.16, 34.53], [-6.87, 0.53, 34.55], [-6.87, 0.04, 33.0], [-6.87, 2.66, 32.96], [-5.47, 2.15, 32.26], [-5.46, 0.54, 32.26], [-8.26, 0.05, 30.64], [-8.28, 2.67, 30.64], [-6.88, 2.07, 30.06], [-6.87, 0.55, 30.0]], "relaxed_positions_A": [[-3.31, 4.09, 6.74], [-1.04, 2.06, 6.98], [-3.16, 4.18, 9.44], [-1.21, 1.94, 9.69], [-3.17, 2.13, 12.68], [-1.06, 0.0, 12.92], [-3.17, 2.13, 15.38], [-1.06, 0.0, 15.63], [-3.17, 0.0, 18.54], [-1.06, 2.13, 18.79], [-3.17, 0.0, 21.25], [-1.06, 2.13, 21.5], [-3.09, 2.46, 24.46], [-0.98, 0.12, 24.55], [-3.09, 2.2, 27.21], [-0.97, 0.22, 27.28], [-7.54, 4.09, 6.74], [-5.26, 2.06, 6.98], [-7.38, 4.18, 9.44], [-5.44, 1.94, 9.69], [-7.4, 2.13, 12.68], [-5.29, 0.0, 12.92], [-7.4, 2.13, 15.38], [-5.29, 0.0, 15.63], [-7.4, 0.0, 18.54], [-5.29, 2.13, 18.79], [-7.4, 0.0, 21.25], [-5.29, 2.13, 21.5], [-7.32, 2.47, 24.46], [-5.21, 0.12, 24.59], [-7.31, 2.22, 27.23], [-5.21, 0.23, 27.3], [-2.65, 4.2, 44.32], [-2.65, 2.71, 44.52], [-1.24, 2.2, 43.92], [-1.24, 0.56, 43.87], [-1.23, 0.05, 42.25], [-1.24, 2.69, 42.26], [-2.64, 2.2, 41.53], [-2.64, 0.56, 41.55], [-2.64, 0.06, 39.98], [-2.64, 2.69, 39.96], [-1.23, 2.19, 39.22], [-1.23, 0.56, 39.24], [-1.24, 0.06, 37.67], [-1.23, 2.69, 37.65], [-2.64, 2.19, 36.91], [-2.64, 0.56, 36.93], [-2.64, 0.06, 35.36], [-2.64, 2.69, 35.34], [-1.23, 2.19, 34.59], [-1.23, 0.56, 34.61], [-1.23, 0.07, 33.04], [-1.23, 2.69, 33.03], [-8.27, 2.18, 32.32], [-8.28, 0.56, 32.32], [-2.65, 0.08, 30.68], [-2.64, 2.7, 30.71], [-1.24, 2.09, 30.25], [-1.23, 0.59, 30.07], [-5.46, 4.2, 44.32], [-5.46, 2.71, 44.52], [-4.05, 2.2, 43.92], [-4.06, 0.56, 43.87], [-4.05, 0.05, 42.25], [-4.05, 2.69, 42.26], [-5.46, 2.2, 41.53], [-5.46, 0.56, 41.55], [-5.46, 0.06, 39.98], [-5.46, 2.69, 39.96], [-4.05, 2.19, 39.22], [-4.05, 0.56, 39.24], [-4.05, 0.06, 37.67], [-4.05, 2.69, 37.65], [-5.46, 2.19, 36.91], [-5.46, 0.56, 36.93], [-5.46, 0.06, 35.36], [-5.46, 2.69, 35.34], [-4.05, 2.19, 34.59], [-4.05, 0.56, 34.61], [-4.06, 0.07, 33.04], [-4.06, 2.69, 33.03], [-2.65, 2.18, 32.33], [-2.64, 0.56, 32.33], [-5.47, 0.07, 30.68], [-5.46, 2.69, 30.67], [-4.04, 2.09, 30.19], [-4.05, 0.58, 30.07], [-8.28, 4.2, 44.32], [-8.28, 2.71, 44.52], [-6.87, 2.2, 43.92], [-6.87, 0.56, 43.87], [-6.87, 0.05, 42.25], [-6.87, 2.69, 42.26], [-8.28, 2.2, 41.53], [-8.28, 0.56, 41.55], [-8.28, 0.06, 39.98], [-8.28, 2.69, 39.96], [-6.87, 2.19, 39.22], [-6.87, 0.56, 39.24], [-6.87, 0.06, 37.67], [-6.87, 2.69, 37.65], [-8.28, 2.19, 36.91], [-8.28, 0.56, 36.93], [-8.28, 0.06, 35.36], [-8.28, 2.69, 35.34], [-6.87, 2.19, 34.59], [-6.87, 0.56, 34.61], [-6.87, 0.07, 33.04], [-6.87, 2.69, 33.02], [-5.47, 2.17, 32.3], [-5.46, 0.56, 32.32], [-8.27, 0.08, 30.68], [-8.28, 2.69, 30.7], [-6.88, 2.09, 30.13], [-6.87, 0.57, 30.07]], "largest_force_eV_per_A": 0.055}, "run_times": ["structure search with the learned potential PET-MAD and D3 (116 atoms): 263 s on 16 vCPUs (AMD EPYC).", "r²SCAN+rVV10 potentials and edges of a bulk crystal in our DFT code, 2 runs (4 atoms): 3 to 6 s each on 16 vCPUs (AMD EPYC).", "HSE06 band edges of a bulk crystal in our DFT code, 2 runs (4 atoms): 4 to 9 s each on 16 vCPUs (AMD EPYC).", "r²SCAN+rVV10 relaxation of a slab in our DFT code, 3 runs (32 to 116 atoms): 41 to 518 s each on 16 vCPUs (Intel Xeon).", "r²SCAN+rVV10 single point of a slab in our DFT code, 3 runs (32 to 116 atoms): 48 to 225 s each on 16 vCPUs (Intel Xeon)."]}